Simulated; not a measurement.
{"formula": "PtAt2Br2", "space_group": "Cmmm", "property": "effective masses", "method": {"name": "r²SCAN+rVV10 without spin–orbit coupling or phonons, as the bare bands' conductivity masses, averaged over each edge's carriers at 300 K", "program": "The DFT code and BoltzTraP2 26.3.1"}, "notes": ["A carrier's mass is the harmonic mean over directions.", "The distance to the next band is the least at one k-point, among the states within 0.1 eV of the edge.", "Spin–orbit coupling on its heavy atoms can change the masses markedly.", "Coordinates of k are in the reciprocal axes of the conventional cell.", "The remaining notes are on the crystal's structure and ground state.", "Nearly all the compounds of At from which the hull is built are copies of like elements' compounds, so a missing competing phase is likelier than usual.", "Spin–orbit coupling, left out unless a result names it, is strong in At. In our r²SCAN tests it raised four astatides' formation energies by 0.2 eV per At atom, lowered KAtF₄'s by as much, and narrowed the astatides' gaps by up to 0.9 eV.", "With spin–orbit coupling a gap in r²SCAN+rVV10 is usually too narrow, so it needn't be nearer the real one than the gap without."], "caution": "Some of these results are doubtful; see the notes after them.", "structure": {"cell": {"a": 8.359, "b": 9.146, "c": 4.094}, "sites": [["Pt", "2a", 0, 0, 0], ["At", "4j", 0, 0.2048, 0.5], ["Br", "4g", 0.2981, 0, 0]], "relaxed_in": "r²SCAN+rVV10", "starting_structure": "a guess, made by putting other elements into another crystal's structure, with its cell estimated from like compounds, by learned potentials and a fit to DFT's volumes"}, "values": {"electron_mass_mₑ": 0.3, "electron_masses_by_direction_mₑ": {"along a": 0.19, "along b": 0.43, "along c": 0.43}, "electron_density_of_states_mass_mₑ": 0.82, "effective_density_of_conduction_states_at_300_K_per_cm3": 1.9e+19, "conduction_bottom_at": "zone-boundary point k = (0, 0, 0.5)", "distance_to_the_next_conduction_band_eV": 0.58, "hole_mass_mₑ": 1.8, "hole_masses_by_direction_mₑ": {"along a": 0.86, "along c": 3.6, "along b": 4.5}, "hole_density_of_states_mass_mₑ": 2.9, "effective_density_of_valence_states_at_300_K_per_cm3": 1.2e+20, "valence_top_at": "zone-boundary point k = (0, 1, 0)", "distance_to_the_next_valence_band_eV": 0.01}, "ground_state": {"method": "r²SCAN+rVV10", "program": "dft", "energy_above_hull_meV_per_atom": 0, "magnetic_order": "none"}, "notes_on_the_results": {"notes": ["HSE06 puts the conduction bottom near k = (0.01, 0.47, 0.22), so the electrons' masses may differ from these.", "HSE06 puts the valence top at Γ, so the holes' masses may differ from these.", "Spin–orbit coupling may invert these bands, which would make these masses false.", "The remaining notes are on the crystal's structure and ground state.", "In r²SCAN+rVV10, a gap as narrow as this crystal's is often half the real one, or less.", "Spin–orbit coupling takes the ground state's density of states at the Fermi level from 0.00 to 0.05 per eV per atom."], "on_the_method": {"known_error": "Spin–orbit coupling takes much of this crystal's gap, so these masses can be far off, which our tests don't cover."}}, "run_times": {"this_property": ["r²SCAN+rVV10 single point with band energies (5 atoms, 144 k-points, bands at 72 k-points): 18 s on 4 vCPUs (Intel Xeon).", "r²SCAN+rVV10 single point with band energies, 5 runs (5 atoms, 144 k-points): from 8 s to 14 s (both of those: bands at 320 k-points) on 16 vCPUs, summing to 55 s.", "BoltzTraP2, band interpolation and Boltzmann transport (5 atoms, 5 bands, 770 irreducible k-points): 35 s on 4 vCPUs (AMD EPYC).", "Together these used 18 vCPU-minutes."]}}